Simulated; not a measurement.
{"property": "nucleation of a metal on a surface: a small cluster, flat against heaped", "metal": "Pd", "atoms": 6, "substrate": "monolayer 1T-SnS₂", "series": ["Pd clusters on monolayer 1T-SnS₂, by the number of atoms", "Clusters of 6 atoms on monolayer 1T-SnS₂, by the metal", "Clusters of 6 Pd atoms, by the substrate"], "slab": "It's one free-standing layer. Its cell has 48 atoms.", "method": "Plane-wave PAW DFT, with a dipole correction, a 2×2 k-mesh and 0.03 eV of Gaussian smearing, from which the energies are extrapolated to none. r²SCAN+rVV10 (cutoff 450 eV) chose the structures. PBEsol (420 eV) and rev-vdW-DF2 (420 eV) relaxed those again wherever they give a value, with no wider search. Each of these has its own lattice constant. HSE06+D3(BJ) (420 eV) gives single points on r²SCAN+rVV10's structures. In the DFT code each final energy had a search for lower electronic states with collinear spins, which doesn't try every magnetic order. There is no spin–orbit, zero-point or thermal term, and no vibrations were calculated. The free atom is in each method's lowest state, which needn't be the real atom's.", "search": "The learned potentials PET-MAD-S v1.6.0 and PET-OMat-S v1.0.0 (with D3) and a third one relaxed 570 random, grown and altered starts, and any that split or came within 4.3 Å of its periodic image was dropped. r²SCAN+rVV10 at 450 eV on a 1×1 k-mesh shifted off Γ began to relax 27 of their low structures, and went on with 9, of which 4 had the full settings. A potential also chose some of the relaxations' steps, but every structure here ends on DFT's own forces (at most 0.06 eV/Å, or 0.08 in the other relaxed methods).", "definitions": "A cluster is heaped if an atom sits on top of others, or stands over 1.2 Å above one and clearly further from the slab, so an upright one counts. Any other is called flat, and can be tilted, puckered or even three-dimensional. Either may be a saddle. One under which a bond of the slab has parted counts apart, as reacted. Reactions, alloying and defects weren't searched for. But for their difference, the energies are of the lower of flat and heaped, and a positive binding is a gain.", "known_errors": "This method missed our own marks against measurements. In r²SCAN+rVV10, dimers' binding on metals had a median error of 47% (0.09 eV; always guessing the measured median gives 34%), too strong in 6 of 14, with the right sign in 10 of 11 changes over 0.1 eV. Lone atoms' binding, nearly all on metals, had a median error of 26% (0.53 eV; always guessing the measured median gives 15%), too strong in 21 of 26, with the right sign in 48 of 62 changes over 0.1 eV. Whether the flat cluster of six is the lower gave the observed wetting in 50 of 59 pairs, and wrongly said 'wets' in 9 and 'does not wet' in 0, while guessing that metals alone are wetted gets 50. No nitride, silica or passivated face was among these. A search of twice the effort from another seed, on 25 random pairs of this sort, ended over 0.1 eV lower for 8 of 129 structures and as much higher for 1 (by at most 1.2 eV, or 11% of that one's binding against free atoms). It found 6 forms that the first hadn't, and missed 3. With a denser mesh (and a metal one layer thicker) or a wider sheet, the binding per atom of 12 clusters of four against free atoms moved by at most 0.09 eV (2%). Heaped less flat moved by at most 0.11 eV (10% of its mean size), but for one case whose new search missed the lowest heap, by 2.0 eV.", "doubts": ["Bulk Pd is magnetic in r²SCAN+rVV10, which the real metal isn't.", "Some of these results are doubtful; see the notes after them."], "note": "Its flat form's atoms differ in height by 1.1 Å, so that form isn't a level layer.", "energies_eV": {"heaped less flat, for the whole cluster (positive if flat is lower)": {"r²SCAN+rVV10": 0.9, "HSE06+D3(BJ)": 1.09}, "binding per atom, against lone adatoms": {"r²SCAN+rVV10": -0.2, "HSE06+D3(BJ)": -0.29}, "binding of the last atom, against a lone adatom": {"r²SCAN+rVV10": -0.03}, "energy per atom over the bulk metal": {"r²SCAN+rVV10": 1.06}, "binding per atom, against free atoms": {"r²SCAN+rVV10": 3.38, "HSE06+D3(BJ)": 2.82}, "binding against two clusters, of 4 and 2 atoms": {"r²SCAN+rVV10": 0.48, "HSE06+D3(BJ)": 0.33}, "binding against two clusters, of 3 and 3 atoms": {"r²SCAN+rVV10": 0.57}}, "agreement_on_the_sign": {"heaped less flat, for the whole cluster (positive if flat is lower)": "all 2 methods agree", "binding per atom, against lone adatoms": "all 2 methods agree"}, "changes_of_form": ["In PBEsol the flat cluster reacted with the surface.", "In rev-vdW-DF2 the flat cluster reacted with the surface."], "reacted_over_the_lowest_intact_in_r²SCAN+rVV10_eV": -1.24, "structures_in_r²SCAN+rVV10": {"surface_cell_ang": [[14.62, 0.0], [7.31, 12.66]], "flat": {"shape": "three-dimensional", "raised_atoms": 0, "distances_between_neighbours_ang": [2.72, 2.75, 2.76, 2.77, 2.84, 2.91, 2.95, 2.99], "each_atom's_nearest_in_the_slab_ang": ["S 2.32, S 2.40, S 2.49", "S 2.32, S 2.33, S 2.33, Sn 2.48", "S 2.26, S 2.26, Sn 2.58", "S 2.32, S 2.34", "S 2.36, S 2.44", "S 2.29, S 2.45"], "heights_over_the_clean_slab's_highest_atom_but_H_ang": [1.19, 0.29, 0.5, 1.43, 1.18, 1.18], "largest_move_of_a_slab_atom_but_H_ang": 0.73, "bader_charge_e": 0.66, "atoms'_Hirshfeld_moments_muB": [0.0, 0.0, 0.0, 0.0, 0.0, 0.0], "moment_of_the_cell_muB": 0.0, "highest_filled_and_lowest_empty_level_on_the_mesh_from_the_vacuum_eV": [-5.12, -4.83], "binding_within_the_cluster_lifted_off_and_frozen_eV": 8.61, "binding_of_that_frozen_cluster_to_the_slab_eV": 11.7, "distance_to_its_periodic_image_ang": 6.8, "atoms_from_its_middle_ang": ["Pd -0.50 1.60 0.23", "Pd -4.34 -0.41 -0.67", "Pd 3.50 -0.81 -0.46", "Pd -1.87 -0.95 0.47", "Pd 0.87 -1.02 0.22", "Pd 2.34 1.59 0.22"], "nearest_slab_atoms_ang": ["S 2.69 -2.91 -0.59", "S 4.87 0.98 -0.66", "S 0.94 0.72 -1.37", "S -0.76 -2.34 -1.01", "S -4.45 -2.73 -0.62", "S -2.37 0.79 -1.02", "S -6.35 0.76 -0.84", "S 2.73 3.67 -1.02", "Sn -4.53 -0.37 -3.15", "S -0.75 3.73 -1.04", "Sn 2.77 -0.36 -2.90"]}, "heaped": {"shape": "three-dimensional", "raised_atoms": 1, "distances_between_neighbours_ang": [2.58, 2.59, 2.77, 2.81, 2.83, 2.83, 2.87, 2.92, 2.95], "each_atom's_nearest_in_the_slab_ang": ["S 2.37, S 2.39, S 2.47", "S 2.25", "S 2.39, S 2.41, S 2.49", "S 2.34, S 2.38", "S 2.30, S 2.35, S 2.42, Sn 2.48", "S 3.53"], "heights_over_the_clean_slab's_highest_atom_but_H_ang": [1.22, 1.35, 1.2, 1.54, 0.35, 3.14], "largest_move_of_a_slab_atom_but_H_ang": 0.65, "bader_charge_e": 0.69, "atoms'_Hirshfeld_moments_muB": [0.0, 0.0, 0.0, 0.0, 0.0, 0.0], "moment_of_the_cell_muB": 0.0, "highest_filled_and_lowest_empty_level_on_the_mesh_from_the_vacuum_eV": [-4.91, -4.76], "binding_within_the_cluster_lifted_off_and_frozen_eV": 10.1, "binding_of_that_frozen_cluster_to_the_slab_eV": 9.31, "distance_to_its_periodic_image_ang": 8.3, "atoms_from_its_middle_ang": ["Pd 1.43 -0.69 -0.25", "Pd -0.28 -3.00 -0.12", "Pd -1.99 -0.63 -0.26", "Pd -0.28 1.52 0.07", "Pd 1.42 3.61 -1.12", "Pd -0.30 -0.81 1.68"], "nearest_slab_atoms_ang": ["S -0.33 -1.50 -1.79", "S 1.47 1.34 -1.48", "S -0.52 4.95 -1.13", "S -2.08 1.54 -1.48", "S 3.23 -1.51 -1.58", "S -3.84 -1.44 -1.54", "S 3.46 4.89 -1.27", "Sn 1.52 3.78 -3.59", "S 1.41 -4.48 -1.45", "S -2.03 -4.47 -1.43"]}, "reacted": {"shape": "three-dimensional", "distances_between_neighbours_ang": [2.69, 2.74, 2.74, 2.77, 2.77, 2.83, 2.91, 3.05, 3.13], "each_atom's_nearest_in_the_slab_ang": ["S 2.33, S 2.39", "S 2.29, S 2.46, S 2.49, Sn 2.51", "S 2.32, S 2.44, S 2.47", "S 2.39, S 2.42, Sn 2.57", "S 2.29, S 2.30, Sn 2.57", "S 2.33, S 2.48, S 2.54"], "heights_over_the_clean_slab's_highest_atom_but_H_ang": [1.42, 0.34, 1.12, 0.16, 0.98, 1.11], "slab_bonds_parted": {"S–Sn": 3}, "largest_move_of_a_slab_atom_but_H_ang": 2.18, "bader_charge_e": 0.71, "atoms'_Hirshfeld_moments_muB": [0.0, 0.0, 0.0, 0.0, 0.0, 0.0], "moment_of_the_cell_muB": 0.0, "highest_filled_and_lowest_empty_level_on_the_mesh_from_the_vacuum_eV": [-5.32, -5.06], "distance_to_its_periodic_image_ang": 7.7, "atoms_from_its_middle_ang": ["Pd -0.15 -0.91 0.57", "Pd -2.29 0.48 -0.52", "Pd 1.06 -3.38 0.26", "Pd 0.47 1.38 -0.69", "Pd -1.65 3.07 0.13", "Pd 2.55 -0.64 0.26"], "nearest_slab_atoms_ang": ["S -2.89 4.89 -0.48", "S -2.40 -1.77 -0.94", "S -0.83 1.26 1.31", "S 1.10 -1.64 -1.26", "S 2.88 1.62 -0.85", "S 2.80 -4.61 -0.92", "S -0.64 -4.65 -0.99", "S 4.54 -1.52 -0.93", "S -4.49 1.65 -0.67", "Sn -2.58 0.49 -3.01", "Sn 1.07 0.53 -3.04", "Sn -0.49 3.53 -2.11"]}}, "states_in_HSE06+D3(BJ)": {"flat": {"moment_of_the_cell_muB": 0.0, "highest_filled_and_lowest_empty_level_on_the_mesh_from_the_vacuum_eV": [-5.29, -4.69]}, "heaped": {"moment_of_the_cell_muB": 0.0, "highest_filled_and_lowest_empty_level_on_the_mesh_from_the_vacuum_eV": [-5.1, -4.63]}, "clean slab": {"band_edges_from_the_vacuum_on_a_3x3_mesh_through_Gamma_eV": [-7.41, -4.94]}, "D3's_part_of_heaped_less_flat_which_can_jump_with_coordination_eV": 0.24}, "lone_adatom": {"binding_against_the_free_atom_eV": {"r²SCAN+rVV10": 3.59, "PBEsol": 3.88, "rev-vdW-DF2": 3.41, "HSE06+D3(BJ)": 3.11}, "in_r²SCAN+rVV10": {"each_atom's_nearest_in_the_slab_ang": ["S 2.33, S 2.33, S 2.33, Sn 2.45"], "heights_over_the_clean_slab's_highest_atom_but_H_ang": [0.22], "largest_move_of_a_slab_atom_but_H_ang": 0.77, "bader_charge_e": 0.08, "atoms'_Hirshfeld_moments_muB": [0.0], "moment_of_the_cell_muB": 0.0, "highest_filled_and_lowest_empty_level_on_the_mesh_from_the_vacuum_eV": [-6.09, -5.14]}}, "free_atom's_unpaired_electrons": {"r²SCAN+rVV10": 0.0, "PBEsol": 0.0, "rev-vdW-DF2": 0.0, "HSE06+D3(BJ)": 0.0}, "bulk_metal_cohesive_energy_eV": {"r²SCAN+rVV10": 4.44, "PBEsol": 4.44, "rev-vdW-DF2": 4.02}, "clean_slab_in_r²SCAN+rVV10": {"band_edges_from_the_vacuum_on_a_3x3_mesh_through_Gamma_eV": [-7.12, -5.16]}, "other_runs": "Those of the lone adatom, the clean slab and the other references are in this pair's record of two atoms, and each smaller cluster's in its own.", "notes_on_the_results": {"doubts": ["With 6 Pd a learned potential gave a lower structure that came too near its periodic image, such as an endless chain, so a larger cell may hold a lower and longer shape.", "With 2, 3, 4, 5 and 6 Pd a reacted structure lies lower in r²SCAN+rVV10, so the intact ones that the energies use are only metastable."]}, "run_times": ["relaxations with a learned potential, and not DFT, 5 runs (54 atoms): 1 to 22 s each on one shared H100.", "search for a cluster's structures on the learned potential PET-MAD-S v1.6.0 (54 atoms): 327 s on 8 vCPUs (Intel Xeon).", "search for a cluster's structures on the learned potential PET-OMat-S v1.0.0 (54 atoms): 250 s on 8 vCPUs (Intel Xeon).", "r²SCAN+rVV10 points of a first look at a cluster, in the DFT code, 11 runs (54 atoms): 11 to 15 s each on one H100.", "r²SCAN+rVV10 points of a first look at a cluster (first steps chosen on PET-MAD-S v1.6.0, corrected to them), in the DFT code, 10 runs (54 atoms): 17 to 25 s each on one H100.", "r²SCAN+rVV10 points of a first look at a cluster (first steps chosen on PET-OMat-S v1.0.0, corrected to them), in the DFT code, 6 runs (54 atoms): 17 to 31 s each on one H100.", "r²SCAN+rVV10 points that relax a cluster, in the DFT code, 6 runs (54 atoms): 11 to 30 s each on one H100.", "r²SCAN+rVV10 points that relax a cluster (first steps chosen on PET-MAD-S v1.6.0, corrected to them), in the DFT code, 2 runs (54 atoms): 16 to 17 s each on one H100.", "r²SCAN+rVV10 points that relax a cluster (first steps chosen on PET-OMat-S v1.0.0, corrected to them), in the DFT code (54 atoms): 28 s on one H100.", "r²SCAN+rVV10 points that relax a cluster, with the search for lower states, in the DFT code, 2 runs (54 atoms): 23 to 28 s each on one H100.", "r²SCAN+rVV10 points that relax a cluster, with the search for lower states (first steps chosen on PET-MAD-S v1.6.0, corrected to them), in the DFT code, 2 runs (54 atoms): 30 to 32 s each on one H100.", "PBEsol points that relax a cluster, with the search for lower states, in the DFT code (54 atoms): 17 s on one H100.", "rev-vdW-DF2 points that relax a cluster, with the search for lower states, in the DFT code (54 atoms): 19 s on one H100.", "HSE06+D3(BJ) single point of a cluster on its slab, with the search for lower states, in the DFT code, 2 runs (54 atoms): 37 to 43 s each on one H100.", "r²SCAN+rVV10 single points of a cluster lifted off its slab, with the search for lower states, in the DFT code, 2 runs (6 atoms): 12 to 24 s each on one H100.", "PBEsol points that relax a cluster, with the search for lower states (first steps chosen on PET-MAD-S v1.6.0, corrected to them), in the DFT code (54 atoms): 38 s on one H100.", "rev-vdW-DF2 points that relax a cluster, with the search for lower states (first steps chosen on PET-MAD-S v1.6.0, corrected to them), in the DFT code (54 atoms): 30 s on one H100."]}